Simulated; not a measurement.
{"formula": "KAlP2S6", "space_group": "Fdd2", "property": "band gap", "method": {"name": "HSE06, without phonons or spin–orbit coupling, but for the values that name the coupling", "program": "dft", "known_error": "In our tests on 150 semiconductors to which it gave 1 to 4 eV, HSE06 missed the measured gap by 0.3 eV on average, and was up to about 1 eV too narrow in ionic ones."}, "notes": ["HSE06's band edges were sought on its k-mesh, at points where the ground state's bands lie at or near their edges, and where its own levels pointed to a narrower gap. So a place that symmetry doesn't fix is usually taken from those bands, and is only rough.", "Coordinates of k are in the reciprocal axes of the conventional cell."], "values": {"band_gap_eV": 3.55, "gap_type": "indirect", "valence_top_at": "near k = (0.4, 0.39, 0)", "conduction_bottom_at": "Γ", "least_direct_gap_eV": 3.62, "least_direct_gap_at": "Γ", "band_gap_with_spin_orbit_eV": 3.55}, "structure": {"cell": {"a": 9.008, "b": 10.78, "c": 21.023}, "sites": [["K", "8a", 0, 0, 0], ["Al", "8a", 0, 0, 0.3513], ["P", "16b", 0.1032, 0.439, 0.6903], ["S", "16b", 0.0111, 0.2297, 0.3666], ["S", "16b", 0.0478, 0.2581, 0.6784], ["S", "16b", 0.0528, 0.2247, 0.5267]], "relaxed_in": "r²SCAN+rVV10", "starting_structure": "a guess, made by putting other elements into another crystal's structure, and relaxing or resizing it with learned potentials"}, "ground_state": {"method": "r²SCAN+rVV10", "program": "dft", "energy_above_hull_meV_per_atom": 7, "band_gap_eV": 2.87, "magnetic_order": "none"}, "notes_on_the_results": {"notes": ["Spin–orbit coupling doesn't change the gap in r²SCAN on this structure, and so is taken not to change HSE06's.", "The remaining notes are on the crystal's structure and ground state.", "Another structure of this formula, one from our own calculations in space group Fdd2 too but with its atoms arranged differently, lies 5 meV per atom below the crystal."]}, "run_times": {"this_property": ["HSE06 single point with band energies (20 atoms, 32 k-points, bands at 2 k-points): 30 s on 32 vCPUs (Intel Xeon).", "r²SCAN single point (20 atoms, 32 k-points): 29 s on 4 vCPUs (Intel Xeon).", "r²SCAN single point (20 atoms, 96 k-points): 21 s on 16 vCPUs (Intel Xeon).", "r²SCAN single point with band energies, 3 runs (20 atoms, 32 k-points): from 11 s (bands at 28 k-points) to 19 s (bands at 15 k-points) on 16 vCPUs (Intel Xeon), summing to 45 s.", "r²SCAN+SOC single point with band energies (20 atoms, 32 k-points, with a search for the band edges over many further k-points): 3.5 min on 16 vCPUs (Intel Xeon).", "Together these used 92 vCPU-minutes.", "Of these, the runs added for a study of the band edges with spin–orbit coupling (methods run: r²SCAN, r²SCAN+SOC) used 76 vCPU-minutes.", "A calculation may also rest on runs that weren't added for it."]}}